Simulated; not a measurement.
{"material": "Fm-3m ThSe(100) on P-3m1 Hf₂N₂S(0001)", "family": "metals on semiconductors and insulators", "design": {"substrate": "Hf2N2S", "film": "ThSe", "fit": 1}, "method": "One abrupt interface between two stoichiometric slabs in vacuum, at 0 K, with the film strained to the substrate. Each crystal was relaxed beforehand in r²SCAN+rVV10 in VASP. The learned potential PET-MAD ranked its faces and endings, and with D3 chose the arrangement, and but for a ferromagnet set the film's thinning and inner displacements and each slab's far face, which DFT holds as they are. r²SCAN+rVV10 in our DFT code (PAW, 480 eV, dipole correction) relaxed up to 6 Å on each side of the interface, and the same atoms of each slab alone, for up to three pairs of endings. The values are those of the pair with the highest work of separation less what its two cuts cost in the potential. Band edges are those of the unstrained bulk crystals in HSE06, plus any spin–orbit shift from r²SCAN in VASP, lined up by the atoms' potentials in each slab's middle, and followed to the interface along any field there.", "check_against_measurements": {"summary": "The barriers were compared with published measurements on 249 pairs, whatever face was measured and with a pair's two barriers related by its measured gap, and were 0.45 eV off for electrons and 0.53 for holes (root mean square), with the largest misses on wide gaps. Their differences between two substrates under one metal beat predicting none, though for electrons only narrowly without the gaps of over 5 eV, but those between two metals on one substrate didn't: they were 0.44 eV off against 0.38, though 70% of those measured at 0.2 eV or more had the right sign. The works were compared with those of 62 pairs, mostly from liquid drops on ceramics or glass and then raised by 28% (the median by which the solid metals' calculated surface energies exceed their liquids' measured surface tensions), and were 0.76 J/m² too high on average, most of all on nitrides, SiC and diamond, and their differences were worse than predicting none (1.04 against 0.54 J/m²). The dipole is unchecked. Where two metals' barriers were calculated to differ by 0.65 eV or more, the measured difference was typically a third of that, so a ranking of metals is the calculation's, and may not hold in real contacts. The 25 electron barriers that were calculated at 0.6 eV or less, with 1.5 eV or more for holes, were 0.5 eV too low on average. About a fifth of the library was added after this comparison: most of its magnets, ordered alloys and semimetals, every crystal of over 24 atoms, and those with Pr, Nd or a noble gas. Eleven electron barriers with those metals, seven of them Cr's, were then 0.77 eV off, or 0.43 without Cr on BN, which was 2.2 eV too low. Three more were stopped unfinished.", "properties": {"electron barrier": {"bar": "missed, with an error in a change of substrate of 0.63 eV, against a bar of 0.40 and 1.31 for predicting no change", "least_change_taken_as_resolved": "0.65 eV"}, "hole barrier": {"bar": "missed, with an error in a change of substrate of 0.80 eV, against a bar of 0.40 and 1.71 for predicting no change", "least_change_taken_as_resolved": "0.8 eV"}}, "failed": {"a barrier's change between two metals on one substrate": "an error of 0.44 eV, against a bar of 0.40 and 0.38 for predicting no change", "work of separation": "an error in a change of 1.04 J/m², against a bar of 0.45 and 0.54 for predicting no change"}}, "known_limit": "Against measurements of liquid metals on crystals with a gap, this method's works of separation did worse than predicting no change. They are those of ideal, clean faces, and can be many times the measured ones, above all on diamond, SiC and nitrides.", "warnings": ["Nothing tests whether the two crystals would react, or whether this interface could be grown. Other faces, endings or oxygen contents can give very different values."], "caution": "Some of these results are doubtful; see the notes after them.", "substrate": {"formula": "Hf2N2S", "space_group": "P-3m1", "lattice_lengths_A": [3.571, 3.571, 6.394], "face": "(0001)", "cells_in_the_ending": 1, "outer_planes_before_relaxing": "N, Hf at 0.4 Å, S at 2.3 Å", "hse06_gap_eV": 1.75, "spin_orbit_coupling_included": true, "bare_ionisation_energy_eV": 6.06, "bare_electron_affinity_eV": 4.31}, "film": {"formula": "ThSe", "space_group": "Fm-3m", "lattice_lengths_A": [5.926, 5.926, 5.926], "face": "(100)", "cells_in_the_ending": 1, "outer_planes_before_relaxing": "ThSe, ThSe at 3.0 Å", "bare_work_function_eV": 2.57}, "fit": "3 cells of ThSe(100) on 5 of Hf₂N₂S(0001), with [001] along [1-100], in 55.2 Å² and 124 atoms; the film is strained by +4.4% and +0.4% in the plane and −0.7% along its normal", "values": {"electron_barrier_eV": -0.13, "hole_barrier_eV": 1.88, "work_of_separation_J_per_m2": 1.4, "shortest_distance_across_A": 2.38, "interface_dipole_eV": -1.61}, "standard_errors": {"electron_barrier_eV": 0.2, "hole_barrier_eV": 0.2}, "definitions": {"electron_barrier_eV": "The substrate's conduction edge less the Fermi level.", "hole_barrier_eV": "The Fermi level less the substrate's valence edge.", "work_of_separation_J_per_m2": "The energy to part the interface into two relaxed slabs, with the film still strained.", "shortest_distance_across_A": "The shortest distance between an atom of the substrate and one of the film.", "interface_dipole_eV": "How far joining raises the film's levels against the substrate's, from where a common vacuum level puts them.", "standard_errors": "Rough allowances for tied endings, a field in a slab or charge in r²SCAN's bands. They aren't statistical, and leave out the method's own error."}, "search": ["the learned potential PET-MAD, with D3's dispersion, relaxed 32 placings, and has a work of separation of 1.35 J/m² for this one", "Hf₂N₂S ends, before relaxing and in one cell of its face, in N, Hf at 0.4 Å, S at 2.3 Å", "ThSe ends, before relaxing and in one cell of its face, in ThSe, ThSe at 3.0 Å"], "other_endings": [], "bonding": "shortest distance across 2.38 Å (Th–N, the film's atom first); contacts within 1.17 times their covalent radii and 0.7 Å of both atoms' shortest: Th–N 7.2 per nm² at 2.38–3.02 Å, Se–Hf 1.8 per nm² at 2.97 Å", "structure": {"cell_A": [[0.0, 6.185, 0.0], [-8.927, -3.092, 0.0], [0.0, 0.0, 50.4]], "symbols": "N Hf S Hf N N Hf S Hf N N Hf S Hf N N Hf S Hf N N Hf S Hf N N Hf S Hf N N Hf S Hf N N Hf S Hf N N Hf S Hf N N Hf S Hf N N Hf S Hf N N Hf S Hf N N Hf S Hf N N Hf S Hf N N Hf S Hf N N Hf S Hf N N Hf S Hf N N Hf S Hf N N Hf S Hf N N Hf S Hf N Th Se Th Se Th Se Th Se Th Se Th Se Th Se Th Se Th Se Th Se Th Se Th Se", "substrate_atoms": 100, "positions_from_the_learned_potential_A": [[-7.14, 2.06, 7.35], [-5.36, 1.03, 7.89], [-7.14, 0.0, 9.78], [-7.14, 2.06, 11.67], [-5.36, 1.03, 12.12], [-7.14, 2.06, 13.84], [-5.36, 1.03, 14.28], [-7.14, 0.0, 16.17], [-7.14, 2.06, 18.07], [-5.36, 1.03, 18.51], [-7.14, 2.06, 20.23], [-5.36, 1.03, 20.68], [-7.14, 0.0, 22.57], [-7.14, 2.06, 24.46], [-5.36, 1.03, 24.9], [-7.13, 2.07, 26.62], [-5.36, 1.03, 27.04], [-7.15, 0.03, 28.95], [-7.15, 2.13, 30.73], [-5.52, 0.94, 31.5], [-3.57, 2.06, 7.35], [-1.79, 1.03, 7.89], [-3.57, 0.0, 9.78], [-3.57, 2.06, 11.67], [-1.79, 1.03, 12.12], [-3.57, 2.06, 13.84], [-1.79, 1.03, 14.28], [-3.57, 0.0, 16.17], [-3.57, 2.06, 18.07], [-1.79, 1.03, 18.51], [-3.57, 2.06, 20.23], [-1.79, 1.03, 20.68], [-3.57, 0.0, 22.57], [-3.57, 2.06, 24.46], [-1.79, 1.03, 24.9], [-3.57, 2.05, 26.65], [-1.77, 1.03, 27.04], [-3.59, -0.01, 29.08], [-3.56, 1.86, 30.99], [-1.57, 0.93, 31.46], [-5.36, -1.03, 7.35], [-3.57, 4.12, 7.89], [-5.35, 3.1, 9.78], [-5.36, -1.03, 11.67], [-3.57, 4.12, 12.12], [-5.36, -1.03, 13.84], [-3.57, 4.12, 14.28], [-5.36, 3.09, 16.17], [-5.36, -1.03, 18.07], [-3.57, 4.12, 18.51], [-5.36, -1.03, 20.23], [-3.57, 4.12, 20.68], [-5.36, 3.09, 22.57], [-5.36, -1.03, 24.46], [-3.57, 4.12, 24.9], [-5.35, -1.04, 26.65], [-3.57, 4.11, 27.04], [-5.3, 3.04, 29.03], [-5.33, -1.13, 30.82], [-3.57, 3.94, 31.54], [-0.0, 2.06, 7.35], [-7.14, -2.06, 7.89], [-8.93, -3.09, 9.78], [-0.0, 2.06, 11.67], [-7.14, -2.06, 12.12], [-0.0, 2.06, 13.84], [-7.14, -2.06, 14.28], [0.0, 0.0, 16.17], [-0.0, 2.06, 18.07], [-7.14, -2.06, 18.51], [-0.0, 2.06, 20.23], [-7.14, -2.06, 20.68], [0.0, 0.0, 22.57], [-0.0, 2.06, 24.46], [-7.14, -2.06, 24.9], [-0.01, 2.08, 26.62], [-7.15, -2.06, 27.04], [-8.92, -3.05, 28.91], [-8.91, -0.93, 30.75], [-7.24, -1.97, 31.39], [-1.79, 5.16, 7.35], [-0.0, 4.12, 7.89], [-1.78, 3.1, 9.78], [-1.79, 5.15, 11.67], [-0.0, 4.12, 12.12], [-1.79, 5.15, 13.84], [-0.0, 4.12, 14.28], [-1.79, 3.09, 16.17], [-1.79, 5.15, 18.07], [-0.0, 4.12, 18.51], [-1.79, 5.15, 20.23], [-0.0, 4.12, 20.68], [-1.79, 3.09, 22.57], [-1.79, 5.15, 24.46], [-0.0, 4.12, 24.9], [-1.8, 5.15, 26.65], [-8.92, 1.04, 27.04], [-1.84, 3.04, 29.02], [-1.83, 5.08, 30.77], [-8.88, 1.22, 31.38], [-3.35, -0.36, 42.53], [-3.36, 2.75, 43.05], [-3.42, 3.11, 39.98], [-3.42, 0.04, 39.73], [-3.44, -0.03, 36.8], [-3.43, 3.1, 36.94], [-3.47, 3.87, 33.93], [-3.41, 0.79, 33.97], [-0.38, 2.74, 42.53], [-0.38, 5.84, 43.05], [-0.44, 0.02, 39.98], [-0.44, 3.13, 39.73], [-0.48, 3.5, 36.9], [-0.45, 0.36, 36.73], [-0.5, 0.07, 33.5], [-0.44, 3.1, 34.04], [-6.33, 2.74, 42.53], [-6.33, -0.35, 43.05], [-6.39, 0.02, 39.98], [-6.4, 3.13, 39.73], [-6.37, 3.63, 36.92], [-6.41, 0.48, 36.83], [-6.35, 0.16, 33.66], [-6.46, 3.17, 34.07]], "relaxed_positions_A": [[-7.14, 2.06, 7.35], [-5.36, 1.03, 7.89], [-7.14, 0.0, 9.78], [-7.14, 2.06, 11.67], [-5.36, 1.03, 12.12], [-7.14, 2.06, 13.84], [-5.36, 1.03, 14.28], [-7.14, 0.0, 16.17], [-7.14, 2.06, 18.07], [-5.36, 1.03, 18.51], [-7.14, 2.06, 20.23], [-5.36, 1.03, 20.68], [-7.14, 0.0, 22.57], [-7.14, 2.06, 24.46], [-5.36, 1.03, 24.9], [-7.14, 2.07, 26.62], [-5.36, 1.03, 27.05], [-7.13, 0.04, 28.94], [-7.17, 2.13, 30.71], [-5.59, 0.94, 31.53], [-3.57, 2.06, 7.35], [-1.79, 1.03, 7.89], [-3.57, 0.0, 9.78], [-3.57, 2.06, 11.67], [-1.79, 1.03, 12.12], [-3.57, 2.06, 13.84], [-1.79, 1.03, 14.28], [-3.57, 0.0, 16.17], [-3.57, 2.06, 18.07], [-1.79, 1.03, 18.51], [-3.57, 2.06, 20.23], [-1.79, 1.03, 20.68], [-3.57, 0.0, 22.57], [-3.57, 2.06, 24.46], [-1.79, 1.03, 24.9], [-3.57, 2.05, 26.65], [-1.77, 1.03, 27.05], [-3.59, -0.01, 29.14], [-3.56, 1.78, 31.07], [-1.52, 0.96, 31.49], [-5.36, -1.03, 7.35], [-3.57, 4.12, 7.89], [-5.35, 3.1, 9.78], [-5.36, -1.03, 11.67], [-3.57, 4.12, 12.12], [-5.36, -1.03, 13.84], [-3.57, 4.12, 14.28], [-5.36, 3.09, 16.17], [-5.36, -1.03, 18.07], [-3.57, 4.12, 18.51], [-5.36, -1.03, 20.23], [-3.57, 4.12, 20.68], [-5.36, 3.09, 22.57], [-5.36, -1.03, 24.46], [-3.57, 4.12, 24.9], [-5.35, -1.03, 26.65], [-3.57, 4.11, 27.05], [-5.32, 3.05, 29.03], [-5.31, -1.15, 30.87], [-3.56, 3.86, 31.5], [-0.0, 2.06, 7.35], [-7.14, -2.06, 7.89], [-8.93, -3.09, 9.78], [-0.0, 2.06, 11.67], [-7.14, -2.06, 12.12], [0.0, 2.06, 13.84], [-7.14, -2.06, 14.28], [0.0, 0.0, 16.17], [0.0, 2.06, 18.07], [-7.14, -2.06, 18.51], [0.0, 2.06, 20.23], [-7.14, -2.06, 20.68], [0.0, 0.0, 22.57], [0.0, 2.06, 24.46], [-7.14, -2.06, 24.9], [-0.0, 2.07, 26.62], [-7.15, -2.06, 27.05], [-8.93, -3.04, 28.91], [-8.89, -0.93, 30.69], [-7.25, -1.97, 31.38], [-1.79, 5.16, 7.35], [-0.0, 4.12, 7.89], [-1.78, 3.1, 9.78], [-1.79, 5.15, 11.67], [0.0, 4.12, 12.12], [-1.79, 5.15, 13.84], [0.0, 4.12, 14.28], [-1.79, 3.09, 16.17], [-1.79, 5.15, 18.07], [0.0, 4.12, 18.51], [-1.79, 5.15, 20.23], [0.0, 4.12, 20.68], [-1.79, 3.09, 22.57], [-1.79, 5.15, 24.46], [0.0, 4.12, 24.9], [-1.8, 5.15, 26.65], [-8.92, 1.04, 27.05], [-1.83, 3.05, 29.01], [-1.84, 5.05, 30.82], [-8.87, 1.17, 31.35], [-3.35, -0.27, 42.52], [-3.35, 2.83, 43.04], [-3.41, 3.2, 39.98], [-3.41, 0.12, 39.73], [-3.43, 0.18, 36.79], [-3.43, 3.3, 36.96], [-3.48, 3.94, 33.88], [-3.46, 0.85, 33.89], [-0.37, 2.82, 42.52], [-0.37, 5.93, 43.04], [-0.43, 0.11, 39.98], [-0.44, 3.22, 39.73], [-0.49, 3.59, 36.9], [-0.44, 0.48, 36.8], [-0.51, 0.12, 33.5], [-0.5, 3.18, 34.07], [-6.32, 2.82, 42.52], [-6.32, -0.26, 43.04], [-6.38, 0.11, 39.98], [-6.39, 3.22, 39.73], [-6.38, 3.61, 36.91], [-6.42, 0.5, 36.83], [-6.39, 0.23, 33.65], [-6.43, 3.27, 34.07]], "largest_force_eV_per_A": 0.058}, "notes_on_the_results": {"warnings": ["The Fermi level has reached r²SCAN's own conduction band, whose carriers hold it back, so the barriers are less sure. The edges are read just behind the relaxed atoms.", "A negative barrier's size isn't reliable, since the edges were corrected after the charge had settled, and the k-mesh misses the band's extremum. It means that there is little or no barrier, and that the other is about the gap."]}, "run_times": ["structure search with the learned potential PET-MAD and D3 (124 atoms): 152 s on 16 vCPUs (AMD EPYC).", "r²SCAN+rVV10 potentials and edges of a bulk crystal in our DFT code (5 atoms): 5 s on 16 vCPUs (AMD EPYC).", "HSE06 band edges of a bulk crystal in our DFT code (5 atoms): 7 s on 16 vCPUs (AMD EPYC).", "r²SCAN+rVV10 relaxation of a slab in our DFT code, 3 runs (24 to 124 atoms): 64 to 784 s each on 16 vCPUs (AMD EPYC).", "r²SCAN+rVV10 single point of a slab in our DFT code, 3 runs (24 to 124 atoms): 23 to 380 s each on 16 vCPUs (AMD EPYC)."]}